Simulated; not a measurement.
{"series": "The (111) films of Pt (fcc)", "what_changes": "the thickness", "about": "These values are gathered from the members' own records, and the series may have further members that aren't given here. A pair of members is compared in the methods that have both. The methods disagree on it if two put it in opposite orders, each by more than any stated margin, and it's otherwise too close to tell if one is within that margin. Signs are counted likewise. A percentage is null where the mean size is within the margin. Agreement between methods doesn't show that they're right.", "quantities": [{"quantity": "the ballistic conductance per area along [10-1], in 1/(fΩ m²)", "methods_and_checks": [{"for": ["0.23 nm, of Pt", "0.68 nm, of Pt3", "0.90 nm, of Pt4", "1.13 nm, of Pt5", "1.36 nm, of Pt6", "1.81 nm, of Pt8", "2.26 nm, of Pt10", "2.94 nm, of Pt13", "4.07 nm, of Pt18", "4.98 nm, of Pt22"], "about": "Plane-wave DFT in VASP, for perfect, free-standing cuts through the crystal, relaxed in PBEsol in their shortest repeat, and scaled to each other method's lattice. PBEsol+SOC has spin–orbit coupling. Sizes are nominal. The ballistic conductance counts the open channels at 300 K, and isn't a resistivity. It hasn't been checked against measurements."}, {"for": ["0.45 nm, of Pt2"], "about": "Plane-wave DFT in VASP, for perfect, free-standing cuts through the crystal, relaxed in PBEsol in their shortest repeat, and scaled to each other method's lattice. Sizes are nominal. The ballistic conductance counts the open channels at 300 K, and isn't a resistivity. It hasn't been checked against measurements."}], "members": [{"member": "0.23 nm, of Pt", "PBEsol": 2.76, "r²SCAN": 2.72, "RPBE": 2.67, "PBEsol+SOC": 2.24}, {"member": "0.45 nm, of Pt2", "note": "In PBEsol two starts ended in different states of the spins, and this is the lowest that we found. In PBEsol its moments gain under 5 meV, and weren't checked on denser k-points, so the state with no spin may be as low.", "PBEsol": 2.04, "r²SCAN": 1.69, "RPBE": 1.79}, {"member": "0.68 nm, of Pt3", "PBEsol": 1.91, "r²SCAN": 1.8, "RPBE": 1.81, "PBEsol+SOC": 1.6}, {"member": "0.90 nm, of Pt4", "PBEsol": 1.92, "r²SCAN": 1.86, "RPBE": 1.81, "PBEsol+SOC": 1.69}, {"member": "1.13 nm, of Pt5", "PBEsol": 1.95, "r²SCAN": 1.85, "RPBE": 1.83, "PBEsol+SOC": 1.57}, {"member": "1.36 nm, of Pt6", "PBEsol": 1.84, "r²SCAN": 1.78, "RPBE": 1.77, "PBEsol+SOC": 1.53}, {"member": "1.81 nm, of Pt8", "PBEsol": 1.88, "r²SCAN": 1.8, "RPBE": 1.78, "PBEsol+SOC": 1.54}, {"member": "2.26 nm, of Pt10", "PBEsol": 1.89, "r²SCAN": 1.82, "RPBE": 1.78, "PBEsol+SOC": 1.55}, {"member": "2.94 nm, of Pt13", "PBEsol": 1.86, "r²SCAN": 1.78, "RPBE": 1.76, "PBEsol+SOC": 1.55}, {"member": "4.07 nm, of Pt18", "PBEsol": 1.85, "r²SCAN": 1.78, "RPBE": 1.75, "PBEsol+SOC": 1.54}, {"member": "4.98 nm, of Pt22", "PBEsol": 1.85, "r²SCAN": 1.78, "RPBE": 1.76, "PBEsol+SOC": 1.56}], "agreement": {"margin": 0.06, "all methods": {"on_each_member's_sign": {"agree": 11, "disagree": 0}, "on_each_pair's_order": {"agree": 10, "disagree": 9, "too_close_to_tell": 36}}, "r²SCAN against PBEsol": {"on_each_member's_sign": {"agree": 11, "disagree": 0}, "on_each_pair's_order": {"agree": 17, "disagree": 9, "too_close_to_tell": 29}, "mean_difference": -0.0991, "mean_absolute_difference_as_percent_of_the_mean_size": 5.0, "mean_absolute_difference_in_changes_between_members_as_percent_of_their_mean_size": 32.7}, "RPBE against PBEsol": {"on_each_member's_sign": {"agree": 11, "disagree": 0}, "on_each_pair's_order": {"agree": 13, "disagree": 0, "too_close_to_tell": 42}, "mean_difference": -0.113, "mean_absolute_difference_as_percent_of_the_mean_size": 5.7, "mean_absolute_difference_in_changes_between_members_as_percent_of_their_mean_size": 18.9}, "PBEsol+SOC against PBEsol": {"on_each_member's_sign": {"agree": 10, "disagree": 0}, "on_each_pair's_order": {"agree": 13, "disagree": 0, "too_close_to_tell": 32}, "mean_difference": -0.334, "mean_absolute_difference_as_percent_of_the_mean_size": 16.9, "mean_absolute_difference_in_changes_between_members_as_percent_of_their_mean_size": 36.7}}}, {"quantity": "the ballistic conductance per area along [1-21], in 1/(fΩ m²)", "methods_and_checks": [{"for": ["0.23 nm, of Pt", "0.68 nm, of Pt3", "0.90 nm, of Pt4", "1.13 nm, of Pt5", "1.36 nm, of Pt6", "1.81 nm, of Pt8", "2.26 nm, of Pt10", "2.94 nm, of Pt13", "4.07 nm, of Pt18", "4.98 nm, of Pt22"], "about": "Plane-wave DFT in VASP, for perfect, free-standing cuts through the crystal, relaxed in PBEsol in their shortest repeat, and scaled to each other method's lattice. PBEsol+SOC has spin–orbit coupling. Sizes are nominal. The ballistic conductance counts the open channels at 300 K, and isn't a resistivity. It hasn't been checked against measurements."}, {"for": ["0.45 nm, of Pt2"], "about": "Plane-wave DFT in VASP, for perfect, free-standing cuts through the crystal, relaxed in PBEsol in their shortest repeat, and scaled to each other method's lattice. Sizes are nominal. The ballistic conductance counts the open channels at 300 K, and isn't a resistivity. It hasn't been checked against measurements."}], "members": [{"member": "0.23 nm, of Pt", "PBEsol": 2.62, "r²SCAN": 2.59, "RPBE": 2.54, "PBEsol+SOC": 2.19}, {"member": "0.45 nm, of Pt2", "note": "In PBEsol two starts ended in different states of the spins, and this is the lowest that we found. In PBEsol its moments gain under 5 meV, and weren't checked on denser k-points, so the state with no spin may be as low.", "PBEsol": 1.96, "r²SCAN": 1.61, "RPBE": 1.72}, {"member": "0.68 nm, of Pt3", "PBEsol": 1.81, "r²SCAN": 1.71, "RPBE": 1.72, "PBEsol+SOC": 1.56}, {"member": "0.90 nm, of Pt4", "PBEsol": 1.86, "r²SCAN": 1.8, "RPBE": 1.76, "PBEsol+SOC": 1.64}, {"member": "1.13 nm, of Pt5", "PBEsol": 1.86, "r²SCAN": 1.77, "RPBE": 1.76, "PBEsol+SOC": 1.51}, {"member": "1.36 nm, of Pt6", "PBEsol": 1.77, "r²SCAN": 1.71, "RPBE": 1.7, "PBEsol+SOC": 1.48}, {"member": "1.81 nm, of Pt8", "PBEsol": 1.81, "r²SCAN": 1.73, "RPBE": 1.72, "PBEsol+SOC": 1.49}, {"member": "2.26 nm, of Pt10", "PBEsol": 1.83, "r²SCAN": 1.76, "RPBE": 1.72, "PBEsol+SOC": 1.5}, {"member": "2.94 nm, of Pt13", "PBEsol": 1.8, "r²SCAN": 1.72, "RPBE": 1.7, "PBEsol+SOC": 1.5}, {"member": "4.07 nm, of Pt18", "PBEsol": 1.79, "r²SCAN": 1.72, "RPBE": 1.7, "PBEsol+SOC": 1.5}, {"member": "4.98 nm, of Pt22", "PBEsol": 1.8, "r²SCAN": 1.73, "RPBE": 1.71, "PBEsol+SOC": 1.51}], "agreement": {"margin": 0.06, "all methods": {"on_each_member's_sign": {"agree": 11, "disagree": 0}, "on_each_pair's_order": {"agree": 10, "disagree": 9, "too_close_to_tell": 36}}, "r²SCAN against PBEsol": {"on_each_member's_sign": {"agree": 11, "disagree": 0}, "on_each_pair's_order": {"agree": 12, "disagree": 9, "too_close_to_tell": 34}, "mean_difference": -0.0964, "mean_absolute_difference_as_percent_of_the_mean_size": 5.1, "mean_absolute_difference_in_changes_between_members_as_percent_of_their_mean_size": 35.8}, "RPBE against PBEsol": {"on_each_member's_sign": {"agree": 11, "disagree": 0}, "on_each_pair's_order": {"agree": 10, "disagree": 0, "too_close_to_tell": 45}, "mean_difference": -0.105, "mean_absolute_difference_as_percent_of_the_mean_size": 5.5, "mean_absolute_difference_in_changes_between_members_as_percent_of_their_mean_size": 19.6}, "PBEsol+SOC against PBEsol": {"on_each_member's_sign": {"agree": 10, "disagree": 0}, "on_each_pair's_order": {"agree": 11, "disagree": 0, "too_close_to_tell": 34}, "mean_difference": -0.307, "mean_absolute_difference_as_percent_of_the_mean_size": 16.2, "mean_absolute_difference_in_changes_between_members_as_percent_of_their_mean_size": 33.9}}}, {"quantity": "the excess energy over the bulk and any surplus element, for the nominal surface, as a mean of both faces, in J/m²", "methods_and_checks": [{"for": ["0.23 nm, of Pt", "0.68 nm, of Pt3", "0.90 nm, of Pt4", "1.13 nm, of Pt5", "1.36 nm, of Pt6", "1.81 nm, of Pt8", "2.26 nm, of Pt10", "2.94 nm, of Pt13", "4.07 nm, of Pt18", "4.98 nm, of Pt22"], "about": "Plane-wave DFT in VASP, for perfect, free-standing cuts through the crystal, relaxed in PBEsol in their shortest repeat, and scaled to each other method's lattice. PBEsol+SOC has spin–orbit coupling. Sizes are nominal. The ballistic conductance counts the open channels at 300 K, and isn't a resistivity. It hasn't been checked against measurements."}, {"for": ["0.45 nm, of Pt2"], "about": "Plane-wave DFT in VASP, for perfect, free-standing cuts through the crystal, relaxed in PBEsol in their shortest repeat, and scaled to each other method's lattice. Sizes are nominal. The ballistic conductance counts the open channels at 300 K, and isn't a resistivity. It hasn't been checked against measurements."}], "members": [{"member": "0.23 nm, of Pt", "PBEsol": 1.76, "r²SCAN": 1.61, "RPBE": 1.2}, {"member": "0.45 nm, of Pt2", "note": "In PBEsol two starts ended in different states of the spins, and this is the lowest that we found. In PBEsol its moments gain under 5 meV, and weren't checked on denser k-points, so the state with no spin may be as low.", "PBEsol": 1.9, "r²SCAN": 1.71, "RPBE": 1.32}, {"member": "0.68 nm, of Pt3", "PBEsol": 1.9, "r²SCAN": 1.74, "RPBE": 1.33}, {"member": "0.90 nm, of Pt4", "PBEsol": 1.82, "r²SCAN": 1.66, "RPBE": 1.26}, {"member": "1.13 nm, of Pt5", "PBEsol": 1.86, "r²SCAN": 1.7, "RPBE": 1.3}, {"member": "1.36 nm, of Pt6", "PBEsol": 1.83, "r²SCAN": 1.67, "RPBE": 1.27}, {"member": "1.81 nm, of Pt8", "PBEsol": 1.85, "r²SCAN": 1.69, "RPBE": 1.28}, {"member": "2.26 nm, of Pt10", "PBEsol": 1.84, "r²SCAN": 1.68, "RPBE": 1.28}, {"member": "2.94 nm, of Pt13", "PBEsol": 1.84, "r²SCAN": 1.68, "RPBE": 1.28}, {"member": "4.07 nm, of Pt18", "PBEsol": 1.83, "r²SCAN": 1.67, "RPBE": 1.27}, {"member": "4.98 nm, of Pt22", "PBEsol": 1.82, "r²SCAN": 1.66, "RPBE": 1.26}], "agreement": {"margin": 0.03, "all methods": {"on_each_member's_sign": {"agree": 11, "disagree": 0}, "on_each_pair's_order": {"agree": 23, "disagree": 0, "too_close_to_tell": 32}}, "r²SCAN against PBEsol": {"on_each_member's_sign": {"agree": 11, "disagree": 0}, "on_each_pair's_order": {"agree": 24, "disagree": 0, "too_close_to_tell": 31}, "mean_difference": -0.162, "mean_absolute_difference_as_percent_of_the_mean_size": 8.8, "mean_absolute_difference_in_changes_between_members_as_percent_of_their_mean_size": 16.8}, "RPBE against PBEsol": {"on_each_member's_sign": {"agree": 11, "disagree": 0}, "on_each_pair's_order": {"agree": 26, "disagree": 0, "too_close_to_tell": 29}, "mean_difference": -0.564, "mean_absolute_difference_as_percent_of_the_mean_size": 30.6, "mean_absolute_difference_in_changes_between_members_as_percent_of_their_mean_size": 14.3}}}]}